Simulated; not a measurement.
{"formula": "YTaO2(TeO3)2", "space_group": "Cmce", "property": "Bader charges", "method": {"name": "r²SCAN, with Bader's analysis of the density", "program": "our DFT code", "known_error": "In our tests on over 100 crystals, our DFT code's and VASP's mean charges of an element differed by 0.01 e in the median, and by about 0.3 e at most, in perchlorates, where our DFT code's match a calculation with all the electrons."}, "notes": ["Sites are numbered by element in the order of the structure's list, and are given only where an element's atoms differ by 0.05 e or more.", "A Bader charge is not an oxidation state: in a salt it's usually smaller, and in an alloy it also counts how the atoms share the space.", "Our own script averages the atoms' charges, and gives any maximum of the density on a bond between two like atoms of a non-metal or metalloid to those atoms.", "The values leave out spin–orbit coupling.", "The remaining notes are on the crystal's structure and ground state.", "In a wide-gap oxide of Ti, V, Nb, Ta, Mo or W, the gap in r²SCAN is typically 0 to 15% below the measured edge of absorption, by our tests."], "values": {"mean_charges_e": {"Y": 2.33, "Ta": 3.04, "Te": 2.42, "O": -1.28}, "charges_of_unlike_sites_e": {"O1": -1.23, "O2": -1.31, "O3": -1.26, "O4": -1.29, "O5": -1.25, "O6": -1.3}, "mean_basin_volumes_Å3": {"Y": 12.0, "Ta": 9.2, "Te": 17.4, "O": 13.8}}, "structure": {"cell": {"a": 7.633, "b": 7.928, "c": 21.982}, "sites": [["Y", "8d", 0.2474, 0, 0], ["Ta", "8e", 0.25, 0.0085, 0.25], ["Te", "8f", 0, 0.1781, 0.131], ["Te", "8f", 0, 0.1912, 0.3935], ["O", "8e", 0.25, 0.275, 0.25], ["O", "8f", 0, 0.0185, 0.5645], ["O", "8f", 0, 0.0245, 0.2708], ["O", "8f", 0, 0.0706, 0.0558], ["O", "16g", 0.1852, 0.0375, 0.1607], ["O", "16g", 0.1898, 0.2433, 0.9431]], "relaxed_in": "r²SCAN", "starting_structure": "a guess, made by putting other elements into another crystal's structure, and relaxing or resizing it with learned potentials"}, "ground_state": {"method": "r²SCAN", "program": "our DFT code", "energy_above_hull_meV_per_atom": 0, "magnetic_order": "none"}, "run_times": {"this_property": ["Our DFT code, r²SCAN single point with Bader charges (48 atoms, 64 k-points): 40 s on 16 vCPUs (AMD EPYC)."]}}